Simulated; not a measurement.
{"material": "F-43m CdSe(110) on Pnma YF₃(010)", "family": "junctions of semiconductors and insulators", "design": {"substrate": "YF3", "film": "CdSe F-43m", "fit": 1}, "method": "One abrupt interface between two stoichiometric slabs in vacuum, at 0 K, with the film strained to the substrate. Indices are on the axes of each space group's standard setting. Each crystal was relaxed beforehand in r²SCAN+rVV10 in VASP. The learned potential PET-MAD ranked its faces and endings, and with D3 chose the arrangement, and but for magnetic metals and some other magnets set the film's thinning and inner displacements and each slab's far face, which DFT holds as they are. r²SCAN+rVV10 in our DFT code (PAW, 480 eV, dipole correction) relaxed up to 6 Å on each side of the interface, and the same atoms of each slab alone, for up to three pairs of endings. The values are those of the pair with the highest work of separation less the cost of its two cuts, which is the potential's less what the bare slabs gain in DFT. Band edges are those of the unstrained bulk crystals in HSE06, plus any spin–orbit shift from r²SCAN in VASP, lined up by the atoms' potentials in each slab's middle, and followed to the interface along any field there.", "check_against_measurements": {"summary": "The valence offsets were compared with published measurements on 103 pairs, whatever face was measured, and the conduction offsets on 40, many of them derived from measured gaps. They were 0.91 and 0.93 eV off (root mean square). Half of the valence offsets were within 0.38 eV, but 19 missed by over 1 eV, and the worst by 3.9 eV. Sorted afterwards, those with a face that is said to be made neutral by a partly filled plane, or with a warning of a field, did no better than predicting no change, and those with a gap of over 6 eV were about 1.2 eV off. The work and the dipole are unchecked. About a fifth of the library was added after this comparison: most of its magnets, ordered alloys and semimetals, every crystal of over 24 atoms, and those with Pr, Nd or a noble gas.", "properties": {"valence offset": {"bar": "missed, with a mean error in a change of 0.92 eV, against a bar of 0.35 and 1.76 for predicting no change", "least_change_taken_as_resolved": "0.95 eV"}, "conduction offset": {"bar": "missed, with a mean error in a change of 0.70 eV, against a bar of 0.35 and 1.42 for predicting no change", "least_change_taken_as_resolved": "0.95 eV"}}}, "known_limit": "Our DFT code often warns that a k-mesh, which is shifted off Γ, lacks the crystal's symmetry. For 107 bulk crystals with that warning, the HSE06 gaps were within 0.1 eV of VASP's. Its effect on the slabs is untested.", "warnings": ["Nothing tests how far the two crystals would react in time, or whether this interface could be grown. Other faces, endings or oxygen contents can give very different values."], "substrate": {"formula": "YF3", "space_group": "Pnma", "lattice_lengths_A": [6.37, 6.835, 4.34], "face": "(010)", "cells_in_the_ending": 1, "outer_planes_before_relaxing": "F₂, Y₂F₂ at 1.3 Å, F₂ at 2.6 Å", "on_the_relaxed_bare_face": "each element's outermost atom lies at a depth of 0.0 Å for F and 1.3 Å for Y", "hse06_gap_eV": 10.31, "r2scan_rvv10_gap_without_spin_orbit_coupling_eV": 8.72, "spin_orbit_coupling_included": true, "bare_ionisation_energy_eV": 10.79, "bare_electron_affinity_eV": 0.48}, "film": {"formula": "CdSe", "space_group": "F-43m", "lattice_lengths_A": [6.111, 6.111, 6.111], "face": "(110)", "cells_in_the_ending": 1, "outer_planes_before_relaxing": "CdSe, CdSe at 2.2 Å", "on_the_relaxed_bare_face": "each element's outermost atom lies at a depth of 0.0 Å for Se and 0.7 Å for Cd", "note": "The lattice lengths are the unstrained crystal's, and the bare levels the strained film's.", "hse06_gap_eV": 1.39, "r2scan_rvv10_gap_without_spin_orbit_coupling_eV": 1.01, "spin_orbit_coupling_included": true, "bare_ionisation_energy_eV": 6.2, "bare_electron_affinity_eV": 4.81}, "fit": "1 cell of CdSe(110) on 1 of YF₃(010), with [1-10] along [001], in 27.6 Å² and 70 atoms; the film is strained by +4.2% and +0.4% in the plane and −2.5% along its normal", "values": {"valence_offset_eV": 4.76, "conduction_offset_eV": -4.17, "work_of_separation_J_per_m2": 0.41, "shortest_distance_across_A": 2.47, "interface_dipole_eV": 0.16, "alignment": "straddling (type I), with the lower conduction edge in CdSe and the higher valence edge in CdSe"}, "standard_errors": {}, "definitions": {"valence_offset_eV": "The film's valence edge less the substrate's.", "conduction_offset_eV": "The film's conduction edge less the substrate's.", "work_of_separation_J_per_m2": "The energy to part the interface into two relaxed slabs, with the film still strained.", "shortest_distance_across_A": "The shortest distance between an atom of the substrate and one of the film.", "interface_dipole_eV": "How far joining raises the film's levels against the substrate's, from where a common vacuum level puts them."}, "search": ["the learned potential PET-MAD, with D3's dispersion, relaxed 32 placings, and has a work of separation of 0.44 J/m² for this one", "YF₃ ends, before relaxing and in one cell of its face, in F₂, Y₂F₂ at 1.3 Å, F₂ at 2.6 Å", "CdSe ends, before relaxing and in one cell of its face, in CdSe, CdSe at 2.2 Å"], "other_endings": [], "bonding": "shortest distance across 2.47 Å (Cd–F, the film's atom first); contacts within 1.17 times their covalent radii and 0.7 Å of both atoms' shortest: Se–Y 3.6 per nm² at 3.21 Å", "structure": {"cell_A": [[4.34, 0.0, 0.0], [0.0, 6.37, 0.0], [0.0, 0.0, 56.0]], "symbols": "F F Y Y F F F F F F Y Y F F F F F F Y Y F F F F F F Y Y F F F F F F Y Y F F F F F F Y Y F F F F Cd Se Cd Se Cd Se Cd Se Cd Se Cd Se Cd Se Cd Se Cd Se Cd Se Cd Se", "substrate_atoms": 48, "positions_from_the_learned_potential_A": [[2.77, 4.19, 6.62], [3.74, 1.01, 6.62], [4.0, 5.56, 7.89], [2.51, 2.38, 7.89], [0.45, 3.32, 7.85], [1.73, 0.13, 7.84], [3.79, 1.05, 9.21], [2.72, 4.24, 9.21], [0.52, 5.33, 10.04], [1.65, 2.14, 10.04], [0.27, 0.84, 11.33], [1.89, 4.02, 11.33], [3.97, 3.05, 11.34], [2.54, 6.23, 11.34], [1.66, 2.13, 12.62], [0.51, 5.31, 12.62], [2.68, 4.24, 13.48], [3.83, 1.06, 13.48], [4.07, 5.54, 14.76], [2.44, 2.35, 14.76], [0.37, 3.32, 14.76], [1.8, 0.13, 14.76], [3.83, 1.06, 16.04], [2.68, 4.24, 16.04], [0.51, 5.31, 16.9], [1.66, 2.13, 16.9], [0.27, 0.83, 18.18], [1.9, 4.02, 18.18], [3.97, 3.05, 18.18], [2.54, 6.24, 18.18], [1.66, 2.13, 19.46], [0.51, 5.31, 19.46], [2.68, 4.24, 20.32], [3.83, 1.06, 20.32], [4.06, 5.54, 21.6], [2.43, 2.34, 21.59], [0.36, 3.32, 21.62], [1.8, 0.13, 21.6], [3.8, 1.05, 22.91], [2.66, 4.23, 22.87], [0.51, 5.35, 23.78], [1.6, 2.09, 23.72], [0.28, 0.84, 25.12], [1.84, 3.98, 24.97], [3.9, 3.08, 25.04], [2.61, 6.21, 25.11], [1.58, 2.24, 26.27], [0.72, 5.27, 26.4], [1.44, 6.19, 48.66], [3.61, 1.05, 49.38], [3.61, 2.56, 47.23], [1.44, 4.11, 47.09], [1.44, 5.75, 44.97], [3.61, 0.95, 45.05], [3.6, 2.53, 42.92], [1.43, 4.09, 42.92], [1.43, 5.72, 40.81], [3.6, 0.9, 40.81], [3.6, 2.53, 38.71], [1.43, 4.09, 38.71], [1.43, 5.72, 36.6], [3.6, 0.9, 36.6], [3.6, 2.53, 34.5], [1.43, 4.09, 34.5], [1.45, 5.76, 32.43], [3.61, 0.94, 32.37], [3.64, 2.57, 30.22], [1.47, 4.09, 30.34], [1.44, 6.05, 28.64], [3.62, 1.0, 28.15]], "relaxed_positions_A": [[2.77, 4.19, 6.62], [3.74, 1.01, 6.62], [4.0, 5.56, 7.89], [2.51, 2.38, 7.89], [0.45, 3.32, 7.85], [1.73, 0.13, 7.84], [3.79, 1.05, 9.21], [2.72, 4.24, 9.21], [0.52, 5.33, 10.04], [1.65, 2.14, 10.04], [0.27, 0.84, 11.33], [1.89, 4.02, 11.33], [3.97, 3.05, 11.34], [2.54, 6.23, 11.34], [1.66, 2.13, 12.62], [0.51, 5.31, 12.62], [2.68, 4.24, 13.48], [3.83, 1.06, 13.48], [4.07, 5.54, 14.76], [2.44, 2.35, 14.76], [0.37, 3.32, 14.76], [1.8, 0.13, 14.76], [3.83, 1.06, 16.04], [2.68, 4.24, 16.04], [0.51, 5.31, 16.9], [1.66, 2.13, 16.9], [0.27, 0.83, 18.18], [1.9, 4.02, 18.18], [3.97, 3.05, 18.18], [2.54, 6.24, 18.18], [1.66, 2.13, 19.46], [0.51, 5.31, 19.46], [2.68, 4.24, 20.32], [3.83, 1.06, 20.32], [4.06, 5.54, 21.6], [2.44, 2.34, 21.59], [0.37, 3.33, 21.6], [1.79, 0.13, 21.58], [3.8, 1.05, 22.9], [2.67, 4.24, 22.86], [0.52, 5.34, 23.76], [1.6, 2.1, 23.7], [0.29, 0.83, 25.09], [1.84, 3.98, 24.96], [3.9, 3.08, 25.02], [2.61, 6.21, 25.08], [1.58, 2.23, 26.24], [0.72, 5.27, 26.38], [1.46, 6.2, 48.66], [3.63, 1.06, 49.37], [3.63, 2.57, 47.23], [1.46, 4.12, 47.08], [1.45, 5.76, 44.96], [3.62, 0.96, 45.05], [3.62, 2.54, 42.91], [1.45, 4.1, 42.91], [1.45, 5.73, 40.81], [3.62, 0.91, 40.81], [3.62, 2.54, 38.7], [1.45, 4.1, 38.7], [1.45, 5.73, 36.59], [3.62, 0.91, 36.59], [3.62, 2.54, 34.49], [1.45, 4.1, 34.49], [1.45, 5.76, 32.42], [3.62, 0.94, 32.37], [3.64, 2.57, 30.23], [1.47, 4.09, 30.33], [1.42, 6.05, 28.61], [3.6, 1.01, 28.13]], "largest_force_eV_per_A": 0.068}, "run_times": ["structure search with the learned potential PET-MAD and D3 (70 atoms): 110 s on 16 vCPUs (Intel Xeon).", "r²SCAN+rVV10 potentials and edges of a bulk crystal in our DFT code, 2 runs (2 to 16 atoms): 5 to 6 s each on 16 vCPUs (AMD EPYC, Intel Xeon).", "HSE06 band edges of a bulk crystal in our DFT code, 2 runs (2 to 16 atoms): 9 to 11 s each on 16 vCPUs (Intel Xeon).", "r²SCAN+rVV10 relaxation of a slab in our DFT code, 3 runs (22 to 70 atoms): 29 to 176 s each on 16 vCPUs (AMD EPYC, Intel Xeon).", "r²SCAN+rVV10 single point of a slab in our DFT code, 3 runs (22 to 70 atoms): 20 to 123 s each on 16 vCPUs (AMD EPYC, Intel Xeon)."]}